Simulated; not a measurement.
{"formula": "AlTa3(PO4)6", "space_group": "R3", "property": "orbital make-up of the electronic states", "method": {"name": "r²SCAN, with Löwdin's projections of the states", "program": "our DFT code", "known_error": "In our tests on 61 crystals, our DFT code and VASP agreed within 0.05 eV on a centre and 1 point on a share nine times in ten, but another choice of orbitals often changes a share by 10 to 60% of itself, and typically moves a centre by 0.1 eV, or by 0.3 for an early metal's d and 0.7 for a metal's p."}, "notes": ["Our DFT code projects the states on free atoms' orbitals, made orthogonal by Löwdin's method, and our own script averages over energy, so counts and shares are approximate.", "A shell's centre is the mean energy of the middle 80% of its filled states, over all its element's atoms, and its marks are the means around their 10% and 90% points. Its count includes its share of the bonds, so a formally empty shell has one too.", "What a shell has below the lowest energy that is counted, as in the 2s bands of N, O and F, is left out, so its count can be short.", "Energies are from the valence-band top, and states are counted down to −12 eV. A shell may have gaps between its marks, so its centre is a mean and needn't be a level. Weight in a distant band can pull a mark far out, and the centre too.", "The shares of the highest filled and the lowest empty state are means over any states that are degenerate with them. Those within 0.3 eV can differ, since a flatter band nearby can outweigh that state.", "The rest of the states lies in shells that aren't named, such as most elements' outer s, or in no orbital, as between the atoms. Most metals' empty p shells aren't projected on, so their neighbours' counts and shares take in part of that weight.", "These states are calculated without spin–orbit coupling, which would split Ta 5d.", "The remaining notes are on the crystal's structure and ground state.", "In a wide-gap oxide of Ti, V, Nb, Ta, Mo or W, the gap in r²SCAN is typically 0 to 15% below the measured edge of absorption, by our tests."], "structure": {"cell": {"a": 8.584, "c": 22.076}, "sites": [["Al", "3a", 0, 0, 0.0004], ["Ta", "3a", 0, 0, 0.2169], ["Ta", "3a", 0, 0, 0.4994], ["Ta", "3a", 0, 0, 0.7151], ["P", "9b", 0.0045, 0.7272, 0.1042], ["P", "9b", 0.0144, 0.296, 0.6083], ["O", "9b", 0.0183, 0.1975, 0.265], ["O", "9b", 0.0324, 0.2005, 0.5517], ["O", "9b", 0.0357, 0.8303, 0.7633], ["O", "9b", 0.0415, 0.844, 0.0501], ["O", "9b", 0.1641, 0.6927, 0.8294], ["O", "9b", 0.1668, 0.4674, 0.329], ["O", "9b", 0.1645, 0.6966, 0.1156], ["O", "9b", 0.1799, 0.4722, 0.6177]], "relaxed_in": "r²SCAN", "starting_structure": "a guess, made by putting other elements into another crystal's structure, and relaxing or resizing it with learned potentials"}, "values": {"filled_shells": {"Al 3p": {"electrons_per_atom": 0.8, "centre_eV": -5.39, "lower_mark_eV": -7.9, "upper_mark_eV": -2.6}, "Ta 5d": {"electrons_per_atom": 2.3, "centre_eV": -4.82, "lower_mark_eV": -8.5, "upper_mark_eV": -2.0}, "P 3p": {"electrons_per_atom": 1.0, "centre_eV": -5.37, "lower_mark_eV": -7.2, "upper_mark_eV": -2.2}, "O 2p": {"electrons_per_atom": 5.0, "centre_eV": -3.07, "lower_mark_eV": -7.0, "upper_mark_eV": -0.6}}, "shares_within_0.3_eV_of_the_valence_band_top_percent": {"O 2p": 97, "P 3p": 1, "Ta 5d": 1, "the rest": 1}, "shares_within_0.3_eV_of_the_conduction_band_bottom_percent": {"Ta 5d": 70, "O 2p": 17, "P 3p": 6, "the rest": 7}, "shares_of_the_highest_filled_state_percent": {"O 2p": 98, "P 3p": 1, "the rest": 1}, "shares_of_the_lowest_empty_state_percent": {"Ta 5d": 71, "O 2p": 15, "P 3p": 7, "the rest": 7}}, "ground_state": {"method": "r²SCAN", "program": "our DFT code", "energy_above_hull_meV_per_atom": 0, "magnetic_order": "none"}, "run_times": {"this_property": ["Our DFT code, r²SCAN single point with density of states (34 atoms, 4×4×4 k-mesh, 8×8×8 k-mesh for the density of states): 84 s on 16 vCPUs (AMD EPYC)."]}}